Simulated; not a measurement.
{"formula": "Ba2YGaS5", "space_group": "P-1", "property": "infrared spectrum", "method": {"name": "r²SCAN+rVV10, from the harmonic vibrations at Γ and the Born charges, with the response to a field in r²SCAN", "program": "dft", "known_error": "In our tests of r²SCAN on 200 measured infrared and Raman lines of 41 crystals, half of the frequencies were within 1.6% and nine in ten within 7%, soft ones worst, but no intensity was compared with a measurement."}, "notes": ["By symmetry, the optical modes are 27Ag, seen in Raman spectra alone; and 24Au, seen in infrared spectra alone.", "Only a few kinds of bond are examined in naming a mode's motion, so it may also stretch others.", "The lines are at their harmonic, transverse frequencies. Stability away from Γ wasn't calculated. Intensities are areas, averaged over directions and for a mole of the formula as it's written. A relative one has the largest as 100, and is null where symmetry forbids the line. Only the main shares of the kinetic energy are given.", "The remaining notes are on the crystal's structure and ground state.", "The gap in r²SCAN+rVV10 is typically 20 to 30% too narrow, by our tests."], "caution": "Some of these results are doubtful; see the notes after them.", "values": {"infrared_active_lines": 24, "strongest_line_cm-1": 209, "its_intensity_km_per_mol": 641, "total_intensity_km_per_mol": 3338, "highest_polar_longitudinal_frequency_cm-1": 392, "lines": [{"frequency_cm-1": 58, "symmetry": "Ag", "relative_intensity": null, "raman_active": true, "kinetic_energy": "Ba 91%"}, {"frequency_cm-1": 61, "symmetry": "Au", "relative_intensity": 2, "raman_active": false, "kinetic_energy": "Ba 91%"}, {"frequency_cm-1": 63, "symmetry": "Ag", "relative_intensity": null, "raman_active": true, "kinetic_energy": "Ba 78%"}, {"frequency_cm-1": 73, "symmetry": "Ag", "relative_intensity": null, "raman_active": true, "kinetic_energy": "Ba 73%"}, {"frequency_cm-1": 73, "symmetry": "Au", "relative_intensity": 5, "raman_active": false, "kinetic_energy": "Ba 74%"}, {"frequency_cm-1": 77, "symmetry": "Ag", "relative_intensity": null, "raman_active": true, "kinetic_energy": "Ba 91%"}, {"frequency_cm-1": 83, "symmetry": "Au", "relative_intensity": 1, "raman_active": false, "kinetic_energy": "Y 46%, Ba 39%, S 15%"}, {"frequency_cm-1": 84, "symmetry": "Ag", "relative_intensity": null, "raman_active": true, "kinetic_energy": "Ba 69%"}, {"frequency_cm-1": 91, "symmetry": "Au", "relative_intensity": 7, "raman_active": false, "kinetic_energy": "Ba 64%, S 16%"}, {"frequency_cm-1": 94, "symmetry": "Ag", "relative_intensity": null, "raman_active": true, "kinetic_energy": "Ba 74%, Ga 17%"}, {"frequency_cm-1": 99, "symmetry": "Ag", "relative_intensity": null, "raman_active": true, "kinetic_energy": "Y 49%, S 24%, Ga 18%"}, {"frequency_cm-1": 109, "symmetry": "Au", "relative_intensity": 9, "raman_active": false, "kinetic_energy": "Y 37%, S 29%, Ba 26%"}, {"frequency_cm-1": 112, "symmetry": "Ag", "relative_intensity": null, "raman_active": true, "kinetic_energy": "Y 68%"}, {"frequency_cm-1": 113, "symmetry": "Au", "relative_intensity": 4, "raman_active": false, "kinetic_energy": "Ba 78%"}, {"frequency_cm-1": 114, "symmetry": "Ag", "relative_intensity": null, "raman_active": true, "kinetic_energy": "Ga 44%, S 30%, Ba 21%"}, {"frequency_cm-1": 121, "symmetry": "Au", "relative_intensity": 24, "raman_active": false, "kinetic_energy": "Ba 35%, Ga 32%, S 27%"}, {"frequency_cm-1": 127, "symmetry": "Au", "relative_intensity": 25, "raman_active": false, "kinetic_energy": "Ga 37%, S 28%, Ba 25%"}, {"frequency_cm-1": 129, "symmetry": "Ag", "relative_intensity": null, "raman_active": true, "kinetic_energy": "Ba 35%, Ga 35%, S 26%"}, {"frequency_cm-1": 133, "symmetry": "Ag", "relative_intensity": null, "raman_active": true, "kinetic_energy": "S 38%, Ga 32%, Y 19%"}, {"frequency_cm-1": 143, "symmetry": "Au", "relative_intensity": 0, "raman_active": false, "kinetic_energy": "Ga 38%, Y 33%, S 28%"}, {"frequency_cm-1": 151, "symmetry": "Ag", "relative_intensity": null, "raman_active": true, "kinetic_energy": "S 84%", "motion": "turns GaS₄ groups"}, {"frequency_cm-1": 161, "symmetry": "Au", "relative_intensity": 5, "raman_active": false, "kinetic_energy": "S 91%", "motion": "turns GaS₄ groups"}, {"frequency_cm-1": 168, "symmetry": "Ag", "relative_intensity": null, "raman_active": true, "kinetic_energy": "S 84%"}, {"frequency_cm-1": 169, "symmetry": "Au", "relative_intensity": 15, "raman_active": false, "kinetic_energy": "S 87%", "motion": "turns GaS₄ groups"}, {"frequency_cm-1": 174, "symmetry": "Ag", "relative_intensity": null, "raman_active": true, "kinetic_energy": "Y 58%, S 31%"}, {"frequency_cm-1": 178, "symmetry": "Ag", "relative_intensity": null, "raman_active": true, "kinetic_energy": "S 89%"}, {"frequency_cm-1": 178, "symmetry": "Au", "relative_intensity": 16, "raman_active": false, "kinetic_energy": "S 89%"}, {"frequency_cm-1": 185, "symmetry": "Au", "relative_intensity": 4, "raman_active": false, "kinetic_energy": "S 93%"}, {"frequency_cm-1": 190, "symmetry": "Au", "relative_intensity": 31, "raman_active": false, "kinetic_energy": "S 84%", "motion": "bends GaS₄ groups"}, {"frequency_cm-1": 192, "symmetry": "Ag", "relative_intensity": null, "raman_active": true, "kinetic_energy": "S 90%", "motion": "stretches Y–S"}, {"frequency_cm-1": 204, "symmetry": "Ag", "relative_intensity": null, "raman_active": true, "kinetic_energy": "S 96%", "motion": "turns GaS₄ groups"}, {"frequency_cm-1": 209, "symmetry": "Au", "relative_intensity": 100, "raman_active": false, "kinetic_energy": "S 78%", "motion": "bends GaS₄ groups"}, {"frequency_cm-1": 218, "symmetry": "Au", "relative_intensity": 8, "raman_active": false, "kinetic_energy": "S 90%", "motion": "stretches Y–S"}, {"frequency_cm-1": 220, "symmetry": "Ag", "relative_intensity": null, "raman_active": true, "kinetic_energy": "S 86%", "motion": "stretches Y–S"}, {"frequency_cm-1": 229, "symmetry": "Ag", "relative_intensity": null, "raman_active": true, "kinetic_energy": "S 87%", "motion": "stretches Y–S"}, {"frequency_cm-1": 232, "symmetry": "Au", "relative_intensity": 5, "raman_active": false, "kinetic_energy": "S 87%", "motion": "bends GaS₄ groups"}, {"frequency_cm-1": 239, "symmetry": "Au", "relative_intensity": 86, "raman_active": false, "kinetic_energy": "S 67%, Y 29%", "motion": "stretches Y–S"}, {"frequency_cm-1": 239, "symmetry": "Ag", "relative_intensity": null, "raman_active": true, "kinetic_energy": "S 91%", "motion": "bends GaS₄ groups"}, {"frequency_cm-1": 242, "symmetry": "Ag", "relative_intensity": null, "raman_active": true, "kinetic_energy": "S 82%", "motion": "bends GaS₄ groups"}, {"frequency_cm-1": 251, "symmetry": "Au", "relative_intensity": 57, "raman_active": false, "kinetic_energy": "S 74%, Y 21%", "motion": "stretches Y–S"}, {"frequency_cm-1": 256, "symmetry": "Ag", "relative_intensity": null, "raman_active": true, "kinetic_energy": "S 88%", "motion": "stretches Y–S"}, {"frequency_cm-1": 277, "symmetry": "Au", "relative_intensity": 15, "raman_active": false, "kinetic_energy": "S 95%", "motion": "stretches Y–S"}, {"frequency_cm-1": 280, "symmetry": "Ag", "relative_intensity": null, "raman_active": true, "kinetic_energy": "S 97%", "motion": "stretches Y–S"}, {"frequency_cm-1": 300, "symmetry": "Au", "relative_intensity": 26, "raman_active": false, "kinetic_energy": "S 79%, Ga 19%", "motion": "stretches Ga–S antisymmetrically"}, {"frequency_cm-1": 305, "symmetry": "Ag", "relative_intensity": null, "raman_active": true, "kinetic_energy": "S 78%, Ga 20%", "motion": "stretches Ga–S antisymmetrically"}, {"frequency_cm-1": 336, "symmetry": "Au", "relative_intensity": 22, "raman_active": false, "kinetic_energy": "S 88%", "motion": "stretches Ga–S"}, {"frequency_cm-1": 337, "symmetry": "Ag", "relative_intensity": null, "raman_active": true, "kinetic_energy": "S 90%", "motion": "stretches Ga–S"}, {"frequency_cm-1": 341, "symmetry": "Au", "relative_intensity": 33, "raman_active": false, "kinetic_energy": "S 75%, Ga 25%", "motion": "stretches Ga–S antisymmetrically"}, {"frequency_cm-1": 344, "symmetry": "Ag", "relative_intensity": null, "raman_active": true, "kinetic_energy": "S 68%, Ga 30%", "motion": "stretches Ga–S antisymmetrically"}, {"frequency_cm-1": 377, "symmetry": "Ag", "relative_intensity": null, "raman_active": true, "kinetic_energy": "S 71%, Ga 29%", "motion": "stretches Ga–S antisymmetrically"}, {"frequency_cm-1": 380, "symmetry": "Au", "relative_intensity": 21, "raman_active": false, "kinetic_energy": "S 71%, Ga 29%", "motion": "stretches Ga–S antisymmetrically"}]}, "structure": {"cell": {"a": 7.045, "b": 8.379, "c": 9.061, "alpha": 103.61, "beta": 103.15, "gamma": 107.5}, "sites": [["Ba", "2i", 0.1306, 0.4755, 0.2878], ["Ba", "2i", 0.1659, 0.9916, 0.2967], ["Y", "2i", 0.4964, 0.2293, 0.9976], ["Ga", "2i", 0.3047, 0.3712, 0.6876], ["S", "2i", -0.0052, 0.2429, 0.4949], ["S", "2i", 0.209, 0.9119, 0.9469], ["S", "2i", 0.2153, 0.4079, 0.9239], ["S", "2i", 0.4819, 0.6478, 0.6893], ["S", "2i", 0.4876, 0.1892, 0.6866]], "relaxed_in": "r²SCAN+rVV10", "starting_structure": "a guess, made by putting other elements into another crystal's structure, and relaxing or resizing it with learned potentials"}, "ground_state": {"method": "r²SCAN+rVV10", "program": "dft", "energy_above_hull_meV_per_atom": 0, "magnetic_order": "none"}, "notes_on_the_results": {"notes": ["The second strongest line, at 239 cm⁻¹, is 86% as strong as the strongest, so a small error could make them change places.", "The Born charges, as means over directions and each element's atoms, are 2.75 for Ba, 3.45 for Y, 2.28 for Ga and −2.25 for S. A line's dipole needn't follow from the mean Born charges, since their principal values run from 2.65 to 4.34 for Y and from −3.11 to −1.59 for S."]}, "run_times": {"this_property": ["r²SCAN+rVV10 finite-difference Γ-point phonons with their ground state (18 atoms, 36 k-points): 8.1 min on 16 vCPUs (AMD EPYC).", "r²SCAN DFPT permittivity and Born charges with their ground state (18 atoms, 36 k-points, further k-points of its own for the field's response): 1.9 min on 16 vCPUs (Intel Xeon).", "Together these used 2.7 vCPU-hours."]}}